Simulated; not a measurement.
{"property": "local vibrational modes of a defect", "host": "Hf₀.₅Zr₀.₅O₂ in hafnia's polar orthorhombic form, with Hf and Zr in alternate (001) planes", "formula": "HfZrO4", "defect": "Si on a site of Hf paired with an interstitial H", "symbol": "Si_Hf–H_i", "charge": "-1", "space_group_of_the_host": "Pc", "series": ["Local modes of an interstitial H paired with another defect, in Hf₀.₅Zr₀.₅O₂ in hafnia's polar orthorhombic form, with Hf and Zr in alternate (001) planes", "Local modes of Si_Hf–H_i in Hf₀.₅Zr₀.₅O₂ in hafnia's polar orthorhombic form, with Hf and Zr in alternate (001) planes, by charge", "Local modes of Si_Hf–H_i(-1) across hosts"], "method": "Every value is calculated by DFT, and not measured, in the plane-wave PAW program VASP 6.6.1, and is in the meta-GGA r²SCAN unless it's under another method's name. The cell has 96 sites, on the lattice of r²SCAN in our DFT code, with one mean-value k-point, a cutoff of 500 eV and the PAW files H_GW, Hf_sv_GW, O_GW_new, Si and Zr_sv_GW. Its charge has a uniform background, and its forces no correction for that. Each run began with a rough one in PBEsol, from neutral atoms, whose mismatch in charge can set off a BRMIX warning there. The form and spin that it starts from were the lowest at this charge in HSE06, in a search of many sites, shapes and spins in our DFT code, on an earlier build, in which this charge is stable for some Fermi levels. That leaves out states whose carrier spreads into the host's bands. Such a search misses a lower form in about 4% of cases. r²SCAN relaxed that start, and moved each light atom (H#1 and Si#2) by ±0.02 Å along three axes. The other force constants began as the perfect supercell's in r²SCAN, with guessed springs for new bonds. Those that a local mode needs were then calculated, by further moves along it, until at least 95% of it lay along calculated moves. That analysis is by our own code. To compare methods, the screened hybrid HSE06 and the GGAs PBEsol and RPBE were each set to relax the defect in that cell, and to move it there along the highest of those modes, up to three (only the highest of a degenerate set), allowing for a small change in their shape. All keep that one lattice. Each method's own would change its values. A stretch's anharmonic levels solve Schrödinger's equation on r²SCAN's curve along that mode alone. That leaves out its coupling to bends, rotation and the neighbours' own motion, which matters most for H between two atoms or in a strong hydrogen bond. There is no dispersion term, spin–orbit coupling, temperature or zero-point expansion of the lattice.", "lab_check": "For modes of H, r²SCAN passed a check against 43 measured lines, mostly stretches, in Si, Ge, III–V and II–VI compounds and oxides. Taking the anharmonic fundamental where one is given, it was 3.3% off on average and 12% at worst, and its changes between defects in one host were 15% off, with the right sign in all 61 that were over 3%. Ten of those stretches have only a harmonic value, which was 5% too high on average. With the same anharmonic shifts, HSE06 was about 4% off (mostly too high), PBEsol 6% (mostly too low) and RPBE 3%. For modes of heavier atoms, r²SCAN passed a check against 45 measured lines in semiconductors, with none in an oxide. It found no mode for one. Its harmonic values of the rest were 2.0% off on average and 9% at worst, and its changes between defects in one host were 8% off, with the right sign in 269 of the 270 that were over 3%. HSE06 was about 2% off, and PBEsol and RPBE 3 to 4% too low. Over both H and heavier atoms, 45 isotope shifts were 4.6% off. Most of the measured lines were read in abstracts, reviews and tables, and no mode in a gap of the host's bands was among them.", "known_error": "In 95 defects in oxides, nitrides and other crystals with wide gaps, a cell of about twice this size changed local modes by 0.5% on average and 2.6% at most, but for one that relaxed otherwise. A 2×2×2 k-mesh changed those of about 120 defects by 0.2% on average and 3% at most. Harder PAW files at 950 eV changed 115 defects' modes by 0.5% on average and 7% at most. Moving every atom changed three defects' by at most 0.2%. A mode near a band's edge can count as local in one cell and not in another, and one can be missed if it's weakly localised, above all in a gap, or if it lies mostly on a displaced neighbour. Under 1,000 cm⁻¹ HSE06's values, which come from its forces, are now and then rough. ", "definitions": "A local mode here lies outside the perfect crystal's phonon bands (over 1% above their top, or in a gap and 2.5% clear of them), and has at least 30% of its kinetic energy on the light atoms and their neighbours. The defect's other atoms may have modes of their own, which are given apart, and only where they were calculated and lie over 2% above the bands. The point group is that of the atoms within about 3 Å of the defect, to 0.05 Å. Modes that it makes degenerate are given as one, at their mean, since the cell's shape and its k-points can split them, and can lower the point group too. Wavenumbers are harmonic unless they're called anharmonic, and are for each element's commonest isotope. Whether a mode shows in infrared absorption or Raman scattering isn't calculated. A light atom's force constants and own wavenumbers are with every other atom held, along its three principal axes, and aren't lines of a spectrum. Its quartiles are those of the wavenumbers among which its kinetic energy along that axis is shared once all atoms move. Inside the host's bands these are rough, since they rest mostly on the perfect crystal's force constants, and are no sharp lines. A small v is a vacancy.", "structure_in_r²SCAN": {"shape": "One H lies between the sites, with 1 Si at 1.40 Å and 5 O at 2.08 to 2.49 Å. One Si lies 0.77 Å from a 7-fold site of Hf, with 1 H at 1.40 Å and 3 O at 1.64 to 1.66 Å. Those two atoms are 1.40 Å apart.", "point_group": "C1", "atoms_Å": {"H#1": "0.000 0.000 0.000", "Si#2": "0.404 1.301 0.323", "O#3": "-0.631 2.385 -0.338", "O#4": "0.657 1.629 1.925", "O#5": "1.865 1.617 -0.404"}, "largest_force_left_eV/Å": 0.003}, "electrons_in_r²SCAN": {"net_spin_μB": 0, "least_gap_within_one_spin_at_the_k_point_eV": 4.11, "energies_of_other_net_spins_above_it_unrelaxed_eV": {"2 μB": 4.32}}, "top_of_the_host's_phonon_bands_in_r²SCAN": "784 cm⁻¹, from the force constants of a perfect cell of 144 sites. Those lack the long-range field of the longest longitudinal optical waves, which may lie higher, or in a gap. Without that field a gap among the optical bands can also close, and a mode in it then isn't listed.", "local_modes": [{"r²SCAN_wavenumber_cm⁻¹": 2725, "degeneracy": 1, "lies": "248% above the host's phonon bands", "motion": "It mainly stretches Si#2–H#1.", "shares_of_its_kinetic_energy": {"H#1": 0.97, "Si#2": 0.03}, "moves_for_a_longest_of_1": {"H#1": "-0.29 -0.93 -0.23"}, "changes_of_bonds_with_those_moves": {"H#1–Si#2": 1.03}, "isotopes_in_r²SCAN": [{"change": "D in place of H at H#1", "wavenumber_cm⁻¹": 1959, "shift_cm⁻¹": -765.9, "ratio_of_H's_to_D's": 1.391}, {"change": "³⁰Si in place of ²⁸Si at Si#2", "wavenumber_cm⁻¹": 2722, "shift_cm⁻¹": -2.9}], "anharmonic_in_r²SCAN": {"fundamental_cm⁻¹": 2665, "change_from_the_harmonic_%": -2.2, "first_overtone_cm⁻¹": 5269, "fundamental_with_D_cm⁻¹": 1928, "ratio_of_H's_to_D's": 1.382, "change_in_Si#2–H#1_in_Å_and_energy_in_eV": ["-0.287 1.679", "-0.144 0.337", "0.000 0.000", "0.144 0.225", "0.287 0.750", "0.431 1.421"]}, "by_method_cm⁻¹": {"r²SCAN": 2725, "HSE06": 2719, "PBEsol": 2584, "RPBE": 2682}, "methods'_range_as_%_of_their_mean": 5.2}, {"r²SCAN_wavenumber_cm⁻¹": 973, "degeneracy": 1, "lies": "24% above the host's phonon bands", "motion": "H#1 moves across its bond to Si#2: a bend, or wag.", "shares_of_its_kinetic_energy": {"H#1": 0.84, "O#5": 0.06, "O#3": 0.06}, "moves_for_a_longest_of_1": {"H#1": "0.86 -0.15 -0.49", "O#3": "-0.03 0.05 -0.03", "O#5": "-0.05 -0.04 0.01"}, "isotopes_in_r²SCAN": [{"change": "D in place of H at H#1", "no_value": "It then mixes with other modes, or no longer counts as local."}], "by_method_cm⁻¹": {"r²SCAN": 973, "HSE06": 955, "PBEsol": 881, "RPBE": 944}, "methods'_range_as_%_of_their_mean": 9.9}, {"r²SCAN_wavenumber_cm⁻¹": 950, "degeneracy": 1, "lies": "21% above the host's phonon bands", "motion": "H#1 moves across its bond to Si#2: a bend, or wag.", "shares_of_its_kinetic_energy": {"H#1": 0.52, "O#3": 0.35, "Si#2": 0.08, "O#4": 0.02}, "moves_for_a_longest_of_1": {"H#1": "0.25 -0.33 0.91", "Si#2": "0.04 -0.05 0.03", "O#3": "-0.13 0.15 -0.05"}, "changes_of_bonds_with_those_moves": {"Si#2–O#3": 0.28}, "isotopes_in_r²SCAN": [{"change": "D in place of H at H#1", "no_value": "It then mixes with other modes, or no longer counts as local."}, {"change": "³⁰Si in place of ²⁸Si at Si#2", "wavenumber_cm⁻¹": 947, "shift_cm⁻¹": -2.3}, {"change": "¹⁸O in place of ¹⁶O at O#3", "wavenumber_cm⁻¹": 935, "shift_cm⁻¹": -15.0}], "by_method_cm⁻¹": {"r²SCAN": 950, "HSE06": 946, "PBEsol": 898, "RPBE": 918}, "methods'_range_as_%_of_their_mean": 5.6}, {"r²SCAN_wavenumber_cm⁻¹": 889, "degeneracy": 1, "lies": "13% above the host's phonon bands", "motion": "H#1 moves across its bond to Si#2: a bend, or wag.", "shares_of_its_kinetic_energy": {"H#1": 0.43, "O#3": 0.29, "Si#2": 0.17}, "moves_for_a_longest_of_1": {"H#1": "-0.62 0.33 -0.71", "Si#2": "0.07 -0.08 0.06", "O#3": "-0.15 0.12 -0.08"}, "changes_of_bonds_with_those_moves": {"Si#2–O#3": 0.32}, "isotopes_in_r²SCAN": [{"change": "D in place of H at H#1", "no_value": "It then mixes with other modes, or no longer counts as local."}, {"change": "³⁰Si in place of ²⁸Si at Si#2", "wavenumber_cm⁻¹": 884, "shift_cm⁻¹": -5.1}, {"change": "¹⁸O in place of ¹⁶O at O#3", "wavenumber_cm⁻¹": 871, "shift_cm⁻¹": -18.3}]}, {"r²SCAN_wavenumber_cm⁻¹": 847, "degeneracy": 1, "lies": "8% above the host's phonon bands", "motion": "It mainly stretches O#4–Si#2.", "shares_of_its_kinetic_energy": {"O#4": 0.56, "Si#2": 0.26, "O#5": 0.09}, "moves_for_a_longest_of_1": {"H#1": "0.25 -0.47 0.20", "Si#2": "-0.20 -0.17 -0.44", "O#3": "-0.10 0.14 -0.01", "O#4": "0.10 0.31 0.95", "O#5": "0.36 0.13 -0.12"}, "changes_of_bonds_with_those_moves": {"Si#2–O#4": 1.48, "Si#2–O#5": 0.41}, "isotopes_in_r²SCAN": [{"change": "³⁰Si in place of ²⁸Si at Si#2", "wavenumber_cm⁻¹": 840, "shift_cm⁻¹": -7.3}, {"change": "¹⁸O in place of ¹⁶O at O#4", "wavenumber_cm⁻¹": 817, "shift_cm⁻¹": -29.8}]}, {"r²SCAN_wavenumber_cm⁻¹": 833, "degeneracy": 1, "lies": "6% above the host's phonon bands", "motion": "It mainly stretches O#5–Si#2.", "shares_of_its_kinetic_energy": {"O#5": 0.48, "Si#2": 0.32, "H#1": 0.04, "O#4": 0.03}, "moves_for_a_longest_of_1": {"H#1": "0.80 -0.18 -0.57", "Si#2": "-0.41 -0.02 0.33", "O#3": "0.05 0.00 -0.03", "O#4": "0.01 -0.05 -0.22", "O#5": "0.76 0.18 -0.35"}, "changes_of_bonds_with_those_moves": {"Si#2–O#3": -0.13, "Si#2–O#4": -0.48, "Si#2–O#5": 1.36}, "isotopes_in_r²SCAN": [{"change": "D in place of H at H#1", "no_value": "It then mixes with other modes, or no longer counts as local."}, {"change": "³⁰Si in place of ²⁸Si at Si#2", "wavenumber_cm⁻¹": 824, "shift_cm⁻¹": -8.9}, {"change": "¹⁸O in place of ¹⁶O at O#5", "wavenumber_cm⁻¹": 807, "shift_cm⁻¹": -25.4}]}], "light_atoms_in_r²SCAN": [{"atom": "H#1", "neighbours_Å": {"Si#2": 1.4}, "principal_axes": [{"axis": "-0.29 -0.93 -0.23", "force_constant_eV/Å²": 26.7, "own_wavenumber_cm⁻¹": 2682, "quartiles_cm⁻¹": [2720, 2720, 2720]}, {"axis": "-0.82 0.12 0.57", "force_constant_eV/Å²": 3.26, "own_wavenumber_cm⁻¹": 937, "quartiles_cm⁻¹": [970, 970, 970]}, {"axis": "0.50 -0.35 0.79", "force_constant_eV/Å²": 2.94, "own_wavenumber_cm⁻¹": 890, "quartiles_cm⁻¹": [890, 890, 950]}], "harmonic_zero_point_energy_saved_by_D_meV": 80}, {"atom": "Si#2", "neighbours_Å": {"H#1": 1.4, "O#3": 1.637, "O#4": 1.655, "O#5": 1.662}, "principal_axes": [{"axis": "-0.30 -0.84 -0.45", "force_constant_eV/Å²": 47.4, "own_wavenumber_cm⁻¹": 679, "quartiles_cm⁻¹": [310, 410, 540]}, {"axis": "0.60 -0.53 0.60", "force_constant_eV/Å²": 39.2, "own_wavenumber_cm⁻¹": 617, "quartiles_cm⁻¹": [330, 450, 890]}, {"axis": "0.75 0.09 -0.66", "force_constant_eV/Å²": 34.2, "own_wavenumber_cm⁻¹": 577, "quartiles_cm⁻¹": [310, 430, 830]}]}], "bonds_by_method_Å": {"H#1–Si#2": {"r²SCAN": 1.4, "HSE06": 1.404, "PBEsol": 1.424, "RPBE": 1.406}}, "host_crystal": {"primitive_cell_Å": ["0.0000 5.0511 0.0000", "-0.0077 0.0000 5.0781", "5.2654 0.0000 -0.0080"], "supercell_matrices": {"96 sites": [[0, 0, 2], [1, 2, 0], [-2, 0, 1]]}}, "run_times": ["r²SCAN relaxation, force constants and local modes, in VASP, in the small cell (97 atoms): 9,301 s on 16 vCPUs (AMD EPYC).", "HSE06 relaxation and displacements, in VASP, in the small cell (97 atoms): 9,874 s on 32 vCPUs (AMD EPYC).", "PBEsol relaxation and displacements, in VASP, in the small cell (97 atoms): 2,329 s on 16 vCPUs (AMD EPYC).", "RPBE relaxation and displacements, in VASP, in the small cell (97 atoms): 2,002 s on 16 vCPUs (AMD EPYC).", "r²SCAN single point at another spin, in VASP, in the small cell (97 atoms): 507 s on 16 vCPUs (AMD EPYC)."]}